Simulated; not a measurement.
{"formula": "Ba3As2S8", "space_group": "P-3m1", "property": "phonon spectrum", "method": {"name": "harmonic phonons by finite displacements in r²SCAN+rVV10", "program": "Our DFT code for the forces and phonopy 4.13 for the interpolation, with our own scripts for the force constants and sums", "known_error": "In our tests of r²SCAN, 11 of 136 crystals with a measured structure had an imaginary mode, and in 7 crystals whose lowest mode was at 20i to 73i cm⁻¹, VASP's lay within 9 cm⁻¹ of it."}, "notes": ["The force constants are from frozen waves at 4 distinct wavevectors, on a superlattice that is at least 13 Å across.", "The LO–TO splitting is from Born charges and ε∞ found by perturbation theory in our DFT code with r²SCAN.", "The optical frequencies at Γ are without the shift of the longitudinal modes.", "The zone's boundary is listed only where a wave doubles the cell.", "The dispersion's lines are in the reciprocal axes of the conventional cell, and run from Γ up to the wave that doubles the primitive cell. A point with * is interpolated, which is least sure for the lowest branches, and can make a real mode imaginary. At ζ = 0 the longitudinal modes have their shift for that direction.", "A negative frequency is an imaginary one.", "The remaining notes are on the crystal's structure and ground state.", "The gap in r²SCAN+rVV10 is typically 20 to 30% too narrow, by our tests."], "caution": "Some of these results are doubtful; see the notes after them.", "structure": {"cell": {"a": 6.722, "c": 8.786}, "sites": [["Ba", "1a", 0, 0, 0], ["Ba", "2d", "1/3", "2/3", 0.3755], ["As", "2d", "1/3", "2/3", 0.7875], ["S", "2d", "1/3", "2/3", 0.0301], ["S", "6i", 0.1632, 0.8368, 0.6894]], "relaxed_in": "r²SCAN+rVV10", "starting_structure": "a guess, made by putting other elements into another crystal's structure, and relaxing or resizing it with learned potentials"}, "values": {"has_imaginary_modes": true, "most_imaginary_frequency_cm-1": -53, "most_imaginary_at": "A", "highest_frequency_cm-1": 488, "optical_frequencies_at_gamma_cm-1": [-50, -50, 55, 55, 56, 59, 59, 70, 79, 82, 82, 86, 86, 90, 96, 96, 124, 132, 160, 160, 166, 166, 209, 209, 209, 209, 236, 253, 413, 413, 421, 421, 428, 428, 455, 459], "highest_longitudinal_frequency_at_gamma_cm-1": 488, "frequencies_at_zone_boundary_cm-1": {"A": [-53, -53, 36, 36, 36, 36, 56, 64, 64, 71, 72, 77, 77, 88, 88, 93, 96, 96, 97, 126, 131, 160, 160, 168, 168, 208, 208, 209, 209, 250, 250, 412, 416, 420, 420, 429, 429, 454, 488], "M": [-32, -17, 4, 48, 49, 53, 67, 70, 75, 77, 77, 80, 81, 85, 101, 115, 121, 123, 124, 128, 131, 156, 163, 166, 183, 190, 194, 215, 217, 233, 234, 406, 407, 421, 427, 436, 450, 451, 456], "L": [-23, -21, 15, 50, 59, 66, 69, 69, 69, 73, 82, 88, 89, 98, 102, 108, 108, 115, 121, 127, 132, 161, 165, 173, 181, 190, 193, 210, 214, 232, 238, 406, 407, 421, 428, 439, 443, 455, 460]}, "dispersion_cm-1": {"(ζ, 0, 0)": {"ζ = 0": [-50, -20, 0, 0, 0, 55, 56, 56, 59, 59, 70, 79, 82, 82, 86, 86, 90, 96, 117, 124, 132, 160, 163, 166, 166, 209, 209, 209, 218, 236, 253, 413, 413, 421, 421, 428, 449, 455, 459], "ζ = 1/4*": [-43, 16, 26, 33, 39, 48, 61, 66, 71, 74, 75, 75, 81, 87, 93, 95, 104, 107, 122, 124, 128, 158, 164, 167, 175, 199, 204, 213, 219, 233, 245, 408, 410, 421, 428, 430, 450, 454, 456], "ζ = 1/2": [-32, -17, 4, 48, 49, 53, 67, 70, 75, 77, 77, 80, 81, 85, 101, 115, 121, 123, 124, 128, 131, 156, 163, 166, 183, 190, 194, 215, 217, 233, 234, 406, 407, 421, 427, 436, 450, 451, 456]}, "(ζ, ζ, 0)": {"ζ = 0": [-50, -20, 0, 0, 0, 55, 56, 56, 59, 59, 70, 79, 82, 82, 86, 86, 90, 96, 117, 124, 132, 160, 163, 166, 166, 209, 209, 209, 218, 236, 253, 413, 413, 421, 421, 428, 449, 455, 459], "ζ = 1/3*": [-27, -18, -18, 53, 53, 57, 66, 66, 74, 75, 82, 82, 91, 110, 110, 114, 117, 119, 119, 123, 123, 159, 162, 162, 188, 195, 202, 212, 212, 230, 230, 405, 405, 427, 427, 437, 449, 449, 455], "ζ = 1/2": [-32, -17, 4, 48, 49, 53, 67, 70, 75, 77, 77, 80, 81, 85, 101, 115, 121, 123, 124, 128, 131, 156, 163, 166, 183, 190, 194, 215, 217, 233, 234, 406, 407, 421, 427, 436, 450, 451, 456]}, "(0, 0, ζ)": {"ζ = 0": [-50, -50, 0, 0, 0, 55, 55, 56, 59, 59, 70, 79, 82, 82, 86, 86, 90, 96, 96, 132, 158, 160, 160, 166, 166, 209, 209, 209, 209, 249, 253, 413, 413, 421, 421, 428, 428, 455, 488], "ζ = 1/4*": [-51, -51, 19, 19, 47, 49, 49, 56, 62, 62, 70, 79, 79, 83, 87, 87, 96, 96, 98, 125, 149, 160, 160, 167, 167, 209, 209, 209, 209, 249, 252, 412, 415, 420, 420, 429, 429, 454, 488], "ζ = 1/2": [-53, -53, 36, 36, 36, 36, 56, 64, 64, 71, 72, 77, 77, 88, 88, 93, 96, 96, 97, 126, 131, 160, 160, 168, 168, 208, 208, 209, 209, 250, 250, 412, 416, 420, 420, 429, 429, 454, 488]}}, "density_of_states": {"bin_width_cm-1": 25, "percent_of_modes": [3, 5, 13, 15, 12, 3, 8, 5, 7, 5, 0, 0, 0, 0, 0, 0, 8, 7, 5, 0], "percent_imaginary": 4.3}, "mean_frequency_cm-1": null, "zero_point_energy_meV_per_atom": null, "vibrational_entropy_J_per_K_mol_atoms": null, "isochoric_heat_capacity_J_per_K_mol_atoms": null}, "ground_state": {"method": "r²SCAN+rVV10", "program": "our DFT code", "energy_above_hull_meV_per_atom": 16, "magnetic_order": "none"}, "notes_on_the_results": {"notes": ["There are imaginary modes at 4 of the 4 wavevectors that were calculated. The lowest calculated mode is 53i cm⁻¹ at A. It has 69% of its kinetic energy on S and 28% on Ba, and moves the atoms mostly perpendicular to c. S moves furthest. So the crystal would distort at 0 K, unless zero-point motion prevents it. Heat can make such a structure stable, which harmonic phonons can't show.", "The sums over the modes don't count as values, since they need every mode to be real. With every imaginary mode, which is 4.3% of all, taken as a real one of the same size, the sums over the zone give a mean frequency of 181 cm⁻¹, a zero-point energy of 33.6 meV per atom, and at 298 K an entropy of 37.8 and a heat capacity of 22.8 J/(K·mol of atoms). The lowest gap in the spectrum runs from 219 to 230 cm⁻¹.", "The remaining notes are on the crystal's structure and ground state.", "The crystal lies 16 meV per atom above another structure of this formula, one built by analogy with a form of Ba₃P₂S₈, in space group P2_1/c."]}, "run_times": {"this_property": ["Our DFT code, r²SCAN+rVV10 single point (13 atoms, 144 k-points): 30 s on 4 vCPUs (Intel Xeon).", "Our DFT code, r²SCAN+rVV10 single point, 44 runs: from 9 s (13 atoms, 144 k-points) to 70 s (26 atoms, 72 k-points) on 16 vCPUs, summing to 27 min.", "Our DFT code, r²SCAN DFPT permittivity and Born charges with their ground state (13 atoms, 100 k-points, further k-points of its own for the field's response): 51 s on 16 vCPUs (Intel Xeon).", "phonopy, phonon spectrum and thermal properties from given force constants (13 atoms): 7 s on 4 vCPUs (Intel Xeon).", "phonopy, phonon density of states from given force constants (13 atoms): 3 s on 4 vCPUs (Intel Xeon).", "phonopy, phonon dispersion from given force constants (13 atoms): 1 s on 4 vCPUs (Intel Xeon).", "Together these used 7.5 vCPU-hours."]}}